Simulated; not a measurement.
{"subject": "Diffusion of O as an interstitial along the Σ11 (113)[1-10] symmetric tilt boundary of Al3Sc (L12)", "series": ["Interstitials diffusing along the Σ11 (113)[1-10] symmetric tilt boundary of Al3Sc (L12), in which the moving element changes", "Diffusion of O as an interstitial along grain boundaries of Al3Sc (L12), in which the boundary changes"], "method": "Plane-wave PAW r²SCAN, at a cutoff of 540 eV, with no spin–orbit coupling, zero-point energy, tunnelling or entropy. The periodic cell has 176 sites and one defect, 10.0 Å from its images. Its size is fixed, as are the atoms at its second boundary, 13.8 Å away. The perfect crystal's cell has 108 sites, and meshes that are about as dense. A learned potential proposed the defect's forms and the hops between them, some of several atoms at once, within about 4.5 Å of the boundary. An optimiser of ours then relaxed on r²SCAN's forces the forms that might be lowest, and the forms and saddles of the lowest routes, aiming at 0.03 eV/Å, on 4 k-points and with a Gaussian smearing of 0.25 eV. Those runs had no spin. Hops in which atoms pass from site to site in a ring round the cell, or that take an antisite about half its width from the rest of the defect, were left out. Each relaxed hop was traced from end to end, in steps that move no atom by more than about 1 Å, so a short one may have no points but its ends and its top. No frequencies were calculated. Each energy is a single point on 18 k-points, with a search for lower electronic states, extrapolated from a smearing of 0.15 eV. There the program solves a few k-points and interpolates to the rest, and the search's trials take a coarser mesh. The other methods are such single points on r²SCAN's deciding structures, on 18 k-points, scaled to their own volume of Al3Sc: PBEsol (510 eV, lengths × 0.9961) and RPBE (510 eV, lengths × 1.0128). Lengths, charges and moments are r²SCAN's. A route is a chain of hops that carries O on without end, at least partly along the named direction, and its migration barrier is its highest point over that defect's lowest form. Each migration barrier counts from the lowest state in its own cell, so where the boundary binds the mover it can have a higher one than the crystal and still carry more.", "known_errors": "In random cases without a gap, a second search, twice as hard and on another potential, changed the easiest direction's value by 0.03 eV on average (2% of the mean value), and by over 0.1 eV in 4 of 32, and the other direction's by 0.02 eV on average (1% of the mean value), and by over 0.1 eV in 3 of 32. In tests, mostly of metals' grain boundaries, a new search in a cell of about twice the area changed the easiest direction's value by 0.15 eV on average (8% of the mean value), and by over 0.1 eV in 7 of 12, and the other direction's by 0.13 eV on average (6% of the mean value), and by over 0.1 eV in 3 of 11. One ordered boundary or interface at 0 K isn't a real one, which is more disordered and has many routes.", "lab_check": "Too few measurements could be compared to pass or fail our migration barriers in conducting compounds. The mean error of r²SCAN was 1.56 eV for 3 loosely measured activation energies of guests in films of TiN (205% of their size, with all of ours too high). Such measurements disagree widely, and a film may have open gaps between its grains.", "clean_boundary": {"method": "r²SCAN", "crystal": "L12", "sigma": 11, "disorientation_deg": 50.48, "energy_J_m2": 0.538, "excess_volume_A": 0.29, "work_of_separation_J_m2": 2.57, "roomiest_hole_radius_A": 2.23, "roomiest_hole_radius_in_the_bulk_A": 2.04, "repeat_in_coincidence_cells": 1, "found_by": "A search of 1,468 trials on interatomic potentials, ranked by the learned PET-MAD, varied the grains' slide, the boundary's number of atoms and its repeat, at the crystal's composition. r²SCAN relaxed the lowest candidates, and this is the lowest of those that ended soundly, or the simplest that ties with it."}, "in_the_perfect_crystal": [{"defect": "O as an interstitial", "searched": {"PET-MAD": {"starts": 25, "forms": 2, "paths": 33}, "r²SCAN": {"forms": 2, "paths": 3, "further_tops_looked_at": 2}}, "forms": [{"form": "A", "O": {"neighbours_A": {"Al": [1.82, 1.82, 1.82], "Sc": [2.12]}, "next_atom_beyond_those_A": 3.19, "Voronoi_volume_A3": 10.5, "Bader_charge_e": -1.87}, "over_the_lowest_form_eV": {"r²SCAN": 0.0}}, {"form": "B", "O": {"neighbours_A": {"Al": [1.76, 1.76], "Sc": [2.21, 2.21]}, "next_atom_beyond_those_A": 2.9, "Voronoi_volume_A3": 10.5, "Bader_charge_e": -1.8}, "over_the_lowest_form_eV": {"r²SCAN": 0.34}}], "main_hops": [{"hop": 1, "between_forms": ["A", "B"], "atoms_that_move_A": [["O", 1.13]], "O_at_the_top": {"neighbours_A": {"Al": [1.76, 1.76]}, "next_atom_beyond_those_A": 2.16, "Voronoi_volume_A3": 10.7, "Bader_charge_e": -1.82}, "top_over_its_two_ends_eV": {"r²SCAN": [0.46, 0.12]}, "top_over_the_lowest_form_eV": {"r²SCAN": 0.46}}, {"hop": 2, "between_forms": ["A", "B"], "atoms_that_move_A": [["O", 2.09]], "O_at_the_top": {"neighbours_A": {"Al": [1.82, 2.06, 2.07], "Sc": [2.18, 2.18]}, "next_atom_beyond_those_A": 2.62, "Voronoi_volume_A3": 9.7, "Bader_charge_e": -1.87}, "top_over_its_two_ends_eV": {"r²SCAN": [0.59, 0.25]}, "top_over_the_lowest_form_eV": {"r²SCAN": 0.59}}], "lowest_route_in_any_direction": {"hops_in_a_repeat": 4, "repeat_A": 4.09, "highest_hop": 2, "migration_barrier_eV": {"r²SCAN": 0.59, "PBEsol": 0.43, "RPBE": 0.52}}}], "at_the_boundary": [{"defect": "O as an interstitial", "searched": {"PET-MAD": {"starts": 146, "forms": 66, "paths": 745}, "r²SCAN": {"forms": 17, "paths": 22, "further_tops_looked_at": 22}}, "forms": [{"form": "A", "O": {"height_A": 0.0, "neighbours_A": {"Al": [1.83, 1.83], "Sc": [2.12, 2.12]}, "next_atom_beyond_those_A": 2.96, "Voronoi_volume_A3": 11.2, "Bader_charge_e": -1.76}, "over_the_lowest_form_eV": {"r²SCAN": 0.0}}, {"form": "B", "O": {"height_A": 0.0, "neighbours_A": {"Al": [1.93, 1.96, 1.97], "Sc": [2.19, 2.2]}, "next_atom_beyond_those_A": 3.29, "Voronoi_volume_A3": 10.6, "Bader_charge_e": -1.87}, "over_the_lowest_form_eV": {"r²SCAN": 0.51}}, {"form": "C", "O": {"height_A": 1.3, "neighbours_A": {"Al": [1.82, 1.83, 1.89], "Sc": [2.17]}, "next_atom_beyond_those_A": 3.22, "Voronoi_volume_A3": 11.3, "Bader_charge_e": -1.86}, "over_the_lowest_form_eV": {"r²SCAN": 0.56}}, {"form": "D", "O": {"height_A": 1.4, "neighbours_A": {"Al": [1.79, 1.8], "Sc": [2.14, 2.17]}, "next_atom_beyond_those_A": 2.98, "Voronoi_volume_A3": 11.2, "Bader_charge_e": -1.78}, "over_the_lowest_form_eV": {"r²SCAN": 0.83}}, {"form": "E", "O": {"height_A": 1.41, "neighbours_A": {"Al": [1.79, 1.8], "Sc": [2.14, 2.17]}, "next_atom_beyond_those_A": 2.98, "Voronoi_volume_A3": 11.2, "Bader_charge_e": -1.78}, "over_the_lowest_form_eV": {"r²SCAN": 0.84}}, {"form": "F", "O": {"height_A": 0.92, "neighbours_A": {"Al": [1.81, 1.85], "Sc": [2.15, 2.23]}, "next_atom_beyond_those_A": 2.9, "Voronoi_volume_A3": 11.5, "Bader_charge_e": -1.77}, "over_the_lowest_form_eV": {"r²SCAN": 0.85}}, {"form": "G", "O": {"height_A": 0.94, "neighbours_A": {"Al": [1.8, 1.84], "Sc": [2.15, 2.22]}, "next_atom_beyond_those_A": 2.92, "Voronoi_volume_A3": 11.5, "Bader_charge_e": -1.78}, "over_the_lowest_form_eV": {"r²SCAN": 0.87}}, {"form": "H", "O": {"height_A": 0.0, "neighbours_A": {"Al": [1.75], "Sc": [2.06, 2.06, 2.44]}, "next_atom_beyond_those_A": 2.97, "Voronoi_volume_A3": 12.2, "Bader_charge_e": -1.61}, "over_the_lowest_form_eV": {"r²SCAN": 0.89}}, {"form": "I", "O": {"height_A": 0.01, "neighbours_A": {"Al": [1.78, 1.8, 1.8]}, "next_atom_beyond_those_A": 3.16, "Voronoi_volume_A3": 12.4, "Bader_charge_e": -1.86}, "over_the_lowest_form_eV": {"r²SCAN": 0.99}}, {"form": "J", "O": {"height_A": 1.71, "neighbours_A": {"Al": [1.83, 1.85, 1.86], "Sc": [2.12]}, "next_atom_beyond_those_A": 3.29, "Voronoi_volume_A3": 11.0, "Bader_charge_e": -1.88}, "over_the_lowest_form_eV": {"r²SCAN": 1.04}}, {"form": "K", "O": {"height_A": 0.0, "neighbours_A": {"Al": [2.01, 2.01, 2.01, 2.01], "Sc": [2.22]}, "next_atom_beyond_those_A": 3.2, "Voronoi_volume_A3": 10.5, "Bader_charge_e": -1.95}, "over_the_lowest_form_eV": {"r²SCAN": 1.06}}, {"form": "L", "O": {"height_A": 1.19, "neighbours_A": {"Al": [1.79, 1.81], "Sc": [2.12, 2.19]}, "next_atom_beyond_those_A": 2.93, "Voronoi_volume_A3": 10.6, "Bader_charge_e": -1.77}, "over_the_lowest_form_eV": {"r²SCAN": 1.29}}], "main_hops": [{"hop": 1, "between_forms": ["G", "H"], "atoms_that_move_A": [["O", 1.16]], "O_at_the_top": {"height_A": 0.45, "neighbours_A": {"Al": [1.78, 2.32], "Sc": [2.08, 2.34, 2.38]}, "next_atom_beyond_those_A": 2.87, "Voronoi_volume_A3": 11.7, "Bader_charge_e": -1.69}, "top_over_its_two_ends_eV": {"r²SCAN": [0.16, 0.14]}, "top_over_the_lowest_form_eV": {"r²SCAN": 1.03}}, {"hop": 2, "between_forms": ["D", "G"], "atoms_that_move_A": [["O", 1.27]], "O_at_the_top": {"height_A": 1.0, "neighbours_A": {"Al": [1.85, 2.06, 2.08], "Sc": [2.17, 2.22]}, "next_atom_beyond_those_A": 3.19, "Voronoi_volume_A3": 10.7, "Bader_charge_e": -1.85}, "top_over_its_two_ends_eV": {"r²SCAN": [0.22, 0.18]}, "top_over_the_lowest_form_eV": {"r²SCAN": 1.05}}, {"hop": 3, "between_forms": ["F", "E"], "atoms_that_move_A": [["O", 1.27]], "O_at_the_top": {"height_A": 1.01, "neighbours_A": {"Al": [1.85, 2.06, 2.08], "Sc": [2.17, 2.21]}, "next_atom_beyond_those_A": 3.21, "Voronoi_volume_A3": 10.7, "Bader_charge_e": -1.84}, "top_over_its_two_ends_eV": {"r²SCAN": [0.2, 0.21]}, "top_over_the_lowest_form_eV": {"r²SCAN": 1.05}}, {"hop": 4, "between_forms": ["E", "J"], "atoms_that_move_A": [["O", 1.05]], "O_at_the_top": {"height_A": 1.65, "neighbours_A": {"Al": [1.8, 1.81, 2.14], "Sc": [2.15]}, "next_atom_beyond_those_A": 2.64, "Voronoi_volume_A3": 11.0, "Bader_charge_e": -1.85}, "top_over_its_two_ends_eV": {"r²SCAN": [0.23, 0.04]}, "top_over_the_lowest_form_eV": {"r²SCAN": 1.08}}, {"hop": 5, "between_forms": ["B", "L"], "atoms_that_move_A": [["O", 1.56]], "O_at_the_top": {"height_A": 0.93, "neighbours_A": {"Al": [1.79, 1.79]}, "next_atom_beyond_those_A": 2.11, "Voronoi_volume_A3": 11.3, "Bader_charge_e": -1.77}, "top_over_its_two_ends_eV": {"r²SCAN": [0.91, 0.13]}, "top_over_the_lowest_form_eV": {"r²SCAN": 1.42}}, {"hop": 6, "between_forms": ["B", "G"], "atoms_that_move_A": [["O", 2.51]], "O_at_the_top": {"height_A": 0.59, "neighbours_A": {"Al": [1.84, 2.43], "Sc": [2.08, 2.23]}, "next_atom_beyond_those_A": 2.56, "Voronoi_volume_A3": 11.4, "Bader_charge_e": -1.68}, "top_over_its_two_ends_eV": {"r²SCAN": [0.95, 0.59]}, "top_over_the_lowest_form_eV": {"r²SCAN": 1.46}}, {"hop": 7, "between_forms": ["K", "I"], "atoms_that_move_A": [["O", 1.77]], "O_at_the_top": {"height_A": 0.0, "neighbours_A": {"Al": [1.79, 1.79]}, "next_atom_beyond_those_A": 2.32, "Voronoi_volume_A3": 11.4, "Bader_charge_e": -1.84}, "top_over_its_two_ends_eV": {"r²SCAN": [0.44, 0.51]}, "top_over_the_lowest_form_eV": {"r²SCAN": 1.5}}, {"hop": 8, "between_forms": ["L", "C"], "atoms_that_move_A": [["O", 1.99]], "O_at_the_top": {"height_A": 1.53, "neighbours_A": {"Al": [1.86, 2.0, 2.17], "Sc": [2.17, 2.18]}, "next_atom_beyond_those_A": 2.74, "Voronoi_volume_A3": 10.2, "Bader_charge_e": -1.82}, "top_over_its_two_ends_eV": {"r²SCAN": [0.24, 0.97]}, "top_over_the_lowest_form_eV": {"r²SCAN": 1.53}}], "lowest_route_along_[1-10]": {"hops_in_a_repeat": 7, "repeat_A": {"[1-10]": 5.78, "[33-2]": 0.0}, "highest_hop": 4, "migration_barrier_eV": {"r²SCAN": 1.08, "PBEsol": 1.01, "RPBE": 0.99}}, "lowest_route_along_[33-2]": {"hops_in_a_repeat": 8, "repeat_A": {"[1-10]": 2.89, "[33-2]": 9.58}, "highest_hop": 8, "migration_barrier_eV": {"r²SCAN": 1.53, "PBEsol": 1.33, "RPBE": 1.35}}}], "result": {"in the perfect crystal": {"migration_barrier_eV": {"r²SCAN": 0.59, "PBEsol": 0.43, "RPBE": 0.52}}, "along [1-10]": {"migration_barrier_eV": {"r²SCAN": 1.08, "PBEsol": 1.01, "RPBE": 0.99}}, "along [33-2]": {"migration_barrier_eV": {"r²SCAN": 1.53, "PBEsol": 1.33, "RPBE": 1.35}}, "segregation_energy_eV_negative_if_bound": {"r²SCAN": -1.14, "PBEsol": -1.06, "RPBE": -0.99}, "easiest_top_over_the_lowest_state_in_the_perfect_crystal_eV": {"r²SCAN": -0.06, "PBEsol": -0.05, "RPBE": 0.0}, "easiest_direction_less_the_perfect_crystal_eV": {"r²SCAN": 0.49, "PBEsol": 0.58, "RPBE": 0.47}, "agreement": "The methods agree on the sign. In r²SCAN, PBEsol and RPBE the migration barrier is higher along the boundary. They span 0.11 eV, or 19% of the largest.", "with_the_segregation_energy_counted": {"about": "That difference plus the segregation energy is the change in the activation energy of the flux that this defect carries, while it's dilute and in equilibrium with the perfect crystal. A strongly bound one soon fills its sites, and then gains less. Another defect may carry more.", "easiest_direction_less_the_perfect_crystal_eV": {"r²SCAN": -0.65, "PBEsol": -0.47, "RPBE": -0.52}, "agreement": "The methods agree on the sign. In r²SCAN, PBEsol and RPBE that flux has a lower activation energy along the boundary. They span 0.18 eV, or 28% of the largest."}, "log10_rates": {"about": "The common logarithm of (kT/h) exp(−E/kT), per second, with that migration barrier as E. The prefactor is assumed, and entropies and correlation are left out, so it may be off by a few powers of ten. It's for a defect that is already there.", "at_100_C": {"easiest direction": {"r²SCAN": -1.7, "PBEsol": -0.8, "RPBE": -0.5, "spread": 1.2}, "perfect crystal": {"r²SCAN": 4.9, "PBEsol": 7.1, "RPBE": 5.9, "spread": 2.2}}, "at_400_C": {"easiest direction": {"r²SCAN": 5.1, "PBEsol": 5.6, "RPBE": 5.7, "spread": 0.6}, "perfect crystal": {"r²SCAN": 8.7, "PBEsol": 9.9, "RPBE": 9.3, "spread": 1.2}}}}, "structures": {"of": "O as an interstitial, at the boundary, relaxed in r²SCAN", "cell_A": [[11.5587, 0.0, 0.0], [-2.8897, 9.584, 0.0], [0.0, 0.0, 27.6791]], "boundary_at_z_A": 13.84, "symbols": "Al Al Sc Al Al Al Al Sc Sc Al Al Al Al Al Sc Al Al Al Al Sc Sc Al Al Al Al Al Al Sc Al Sc Al Al Sc Al Al Al Al Al Sc Al Al Sc Al Al Al Al Al Sc Al Al Sc Al Sc Al Al Al Sc Al Al Al Al Al Sc Al Al Al Al Sc Al Al Al Sc Al Sc Al Al Sc Al Al Al Al Al Sc Al Al Sc Al Al Al Al Al Sc Al Al Sc Al Sc Al Al Al Al Al Al Sc Al Sc Al Al Sc Al Al Al Al Al Sc Al Al Sc Al Al Al Al Al Sc Al Al Sc Al Sc Al Al Al Sc Al Al Al Al Al Sc Al Al Al Al Sc Al Al Al Sc Al Sc Al Al Sc Al Al Al Al Al Sc Al Al Sc Al Al Al Al Al Sc Al Al Sc Al Sc Al Al Al O", "lowest_form_A": [[8.64, 9.56, 0.0], [4.34, 4.7, 0.0], [7.22, 4.83, 0.0], [5.81, 9.56, 0.0], [2.9, 2.57, 1.35], [5.77, 2.57, 1.35], [7.22, 7.4, 1.39], [4.34, 7.4, 1.47], [4.34, 7.4, 26.21], [7.22, 7.4, 26.29], [5.77, 2.57, 26.32], [2.9, 2.57, 26.32], [14.42, 9.56, 0.0], [10.11, 4.7, 0.0], [13.0, 4.83, 0.0], [11.59, 9.56, 0.0], [8.68, 2.57, 1.35], [11.55, 2.57, 1.35], [13.0, 7.4, 1.39], [10.11, 7.4, 1.47], [10.11, 7.4, 26.21], [13.0, 7.4, 26.29], [11.55, 2.57, 26.32], [8.68, 2.57, 26.32], [5.79, 5.19, 2.55], [2.88, 5.19, 2.55], [1.44, 0.47, 2.55], [4.33, 0.41, 2.61], [4.33, 3.05, 3.8], [1.44, 3.05, 3.83], [5.78, 7.84, 3.84], [2.88, 7.84, 3.85], [4.33, 5.66, 5.03], [7.22, 5.67, 5.04], [5.78, 0.88, 5.06], [2.89, 0.88, 5.06], [2.89, 3.5, 6.3], [5.78, 3.49, 6.29], [7.22, 8.28, 6.28], [4.33, 8.28, 6.3], [4.33, 1.32, 7.52], [1.45, 1.31, 7.52], [5.78, 6.1, 7.52], [2.89, 6.1, 7.52], [2.88, 8.72, 8.76], [5.78, 8.71, 8.74], [1.44, 3.93, 8.78], [4.33, 3.93, 8.79], [5.78, 1.75, 9.98], [2.88, 1.75, 9.98], [7.22, 6.52, 9.97], [4.33, 6.54, 10.02], [4.33, 9.18, 11.2], [7.22, 9.12, 11.12], [5.79, 4.4, 11.28], [2.88, 4.41, 11.28], [4.33, 2.2, 12.36], [1.47, 2.19, 12.45], [2.9, 7.03, 12.48], [5.78, 7.03, 12.47], [0.2, -0.1, 13.84], [4.34, 4.9, 13.84], [1.44, 4.76, 13.84], [2.9, 0.06, 13.84], [5.78, 7.03, 15.21], [2.9, 7.03, 15.19], [1.47, 2.19, 15.23], [4.33, 2.2, 15.32], [2.88, 4.41, 16.4], [5.79, 4.4, 16.4], [7.22, 9.12, 16.56], [4.33, 9.18, 16.47], [4.33, 6.54, 17.66], [7.22, 6.52, 17.71], [2.88, 1.75, 17.7], [5.78, 1.75, 17.7], [4.33, 3.93, 18.88], [1.44, 3.93, 18.9], [2.88, 8.72, 18.92], [5.78, 8.71, 18.94], [5.78, 6.09, 20.16], [2.89, 6.1, 20.15], [1.45, 1.31, 20.16], [4.33, 1.32, 20.16], [4.33, 8.28, 21.38], [7.22, 8.28, 21.4], [2.89, 3.5, 21.38], [5.78, 3.5, 21.38], [5.78, 0.88, 22.62], [2.89, 0.88, 22.62], [7.22, 5.66, 22.64], [4.33, 5.66, 22.65], [2.88, 7.84, 23.83], [5.78, 7.84, 23.84], [1.44, 3.05, 23.85], [4.33, 3.05, 23.87], [4.33, 0.41, 25.07], [1.44, 0.47, 25.13], [2.88, 5.19, 25.13], [5.79, 5.19, 25.13], [11.57, 5.19, 2.55], [8.66, 5.19, 2.55], [7.22, 0.47, 2.55], [10.11, 0.41, 2.61], [10.11, 3.05, 3.8], [7.22, 3.05, 3.83], [11.56, 7.84, 3.85], [8.67, 7.84, 3.84], [10.12, 5.66, 5.03], [13.0, 5.67, 5.04], [11.56, 0.88, 5.06], [8.66, 0.88, 5.06], [8.67, 3.49, 6.29], [11.56, 3.5, 6.3], [13.0, 8.28, 6.3], [10.12, 8.28, 6.3], [10.11, 1.31, 7.52], [7.22, 1.31, 7.52], [11.56, 6.1, 7.52], [8.67, 6.1, 7.52], [8.67, 8.71, 8.74], [11.56, 8.72, 8.76], [7.22, 3.92, 8.77], [10.11, 3.93, 8.79], [11.57, 1.75, 9.97], [8.66, 1.75, 9.97], [13.0, 6.55, 10.0], [10.11, 6.54, 10.02], [10.12, 9.18, 11.21], [13.0, 9.13, 11.26], [11.56, 4.42, 11.27], [8.66, 4.41, 11.27], [10.11, 2.2, 12.34], [7.2, 2.18, 12.45], [8.67, 7.03, 12.47], [11.54, 7.02, 12.48], [5.76, 0.05, 13.84], [10.11, 4.86, 13.84], [7.23, 4.75, 13.84], [8.47, -0.11, 13.84], [11.54, 7.02, 15.19], [8.67, 7.03, 15.21], [7.2, 2.18, 15.22], [10.11, 2.2, 15.34], [8.66, 4.41, 16.41], [11.56, 4.42, 16.4], [13.0, 9.13, 16.41], [10.12, 9.18, 16.47], [10.11, 6.54, 17.66], [13.0, 6.55, 17.68], [8.66, 1.75, 17.71], [11.57, 1.75, 17.71], [10.11, 3.93, 18.89], [7.22, 3.92, 18.91], [8.67, 8.71, 18.94], [11.56, 8.72, 18.92], [11.56, 6.1, 20.15], [8.67, 6.1, 20.16], [7.22, 1.31, 20.16], [10.11, 1.31, 20.16], [10.12, 8.28, 21.38], [13.0, 8.28, 21.38], [8.67, 3.49, 21.38], [11.56, 3.5, 21.38], [11.56, 0.88, 22.62], [8.67, 0.88, 22.62], [13.0, 5.67, 22.63], [10.11, 5.66, 22.65], [8.67, 7.84, 23.83], [11.56, 7.85, 23.83], [7.22, 3.05, 23.85], [10.11, 3.05, 23.88], [10.11, 0.41, 25.07], [7.22, 0.47, 25.13], [8.66, 5.19, 25.13], [11.57, 5.19, 25.13], [-1.45, 0.7, 13.84]], "top_of_the_easiest_route_A": [[8.64, 9.56, 0.0], [4.34, 4.7, 0.0], [7.22, 4.83, 0.0], [5.81, 9.56, 0.0], [2.9, 2.57, 1.35], [5.77, 2.57, 1.35], [7.22, 7.4, 1.39], [4.34, 7.4, 1.47], [4.34, 7.4, 26.21], [7.22, 7.4, 26.29], [5.77, 2.57, 26.32], [2.9, 2.57, 26.32], [14.42, 9.56, 0.0], [10.11, 4.7, 0.0], [13.0, 4.83, 0.0], [11.59, 9.56, 0.0], [8.68, 2.57, 1.35], [11.55, 2.57, 1.35], [13.0, 7.4, 1.39], [10.11, 7.4, 1.47], [10.11, 7.4, 26.21], [13.0, 7.4, 26.29], [11.55, 2.57, 26.32], [8.68, 2.57, 26.32], [5.8, 5.19, 2.55], [2.89, 5.19, 2.55], [1.45, 0.47, 2.56], [4.34, 0.41, 2.61], [4.35, 3.05, 3.81], [1.46, 3.05, 3.83], [5.79, 7.84, 3.84], [2.9, 7.84, 3.85], [4.35, 5.66, 5.04], [7.24, 5.67, 5.04], [5.8, 0.88, 5.06], [2.91, 0.88, 5.06], [2.92, 3.5, 6.3], [5.8, 3.5, 6.3], [7.24, 8.28, 6.29], [4.36, 8.28, 6.31], [4.37, 1.32, 7.53], [1.49, 1.31, 7.52], [5.8, 6.09, 7.53], [2.92, 6.09, 7.53], [2.92, 8.73, 8.76], [5.81, 8.72, 8.77], [1.47, 3.94, 8.79], [4.36, 3.92, 8.82], [5.86, 1.75, 9.97], [2.94, 1.74, 10.03], [7.26, 6.55, 10.0], [4.37, 6.53, 10.02], [4.36, 9.16, 11.22], [7.26, 9.13, 11.28], [5.84, 4.41, 11.26], [2.86, 4.34, 11.32], [4.56, 2.16, 12.38], [1.74, 1.99, 12.68], [2.9, 6.96, 12.48], [5.79, 7.02, 12.48], [0.08, 0.02, 13.86], [4.3, 4.86, 13.82], [1.4, 4.75, 13.96], [2.93, -0.1, 13.89], [5.74, 7.0, 15.19], [2.87, 7.02, 15.2], [1.34, 2.19, 15.36], [4.2, 2.19, 15.28], [2.84, 4.41, 16.44], [5.73, 4.38, 16.39], [7.2, 9.13, 16.39], [4.32, 9.17, 16.46], [4.3, 6.54, 17.66], [7.19, 6.54, 17.67], [2.85, 1.74, 17.72], [5.73, 1.75, 17.68], [4.3, 3.93, 18.9], [1.41, 3.92, 18.91], [2.86, 8.72, 18.92], [5.75, 8.72, 18.91], [5.75, 6.1, 20.15], [2.86, 6.1, 20.16], [1.42, 1.31, 20.16], [4.3, 1.32, 20.16], [4.31, 8.28, 21.37], [7.2, 8.28, 21.38], [2.87, 3.49, 21.38], [5.75, 3.5, 21.38], [5.77, 0.88, 22.62], [2.87, 0.88, 22.62], [7.2, 5.67, 22.63], [4.32, 5.66, 22.64], [2.88, 7.85, 23.83], [5.77, 7.85, 23.83], [1.43, 3.05, 23.85], [4.32, 3.05, 23.87], [4.33, 0.41, 25.07], [1.44, 0.47, 25.12], [2.87, 5.19, 25.13], [5.78, 5.19, 25.13], [11.57, 5.19, 2.55], [8.67, 5.19, 2.55], [7.23, 0.47, 2.55], [10.12, 0.41, 2.61], [10.13, 3.05, 3.8], [7.24, 3.05, 3.83], [11.57, 7.84, 3.85], [8.68, 7.84, 3.85], [10.13, 5.66, 5.03], [13.02, 5.67, 5.04], [11.58, 0.88, 5.06], [8.68, 0.87, 5.06], [8.69, 3.49, 6.3], [11.58, 3.5, 6.3], [13.02, 8.28, 6.3], [10.13, 8.28, 6.31], [10.14, 1.31, 7.51], [7.26, 1.31, 7.52], [11.58, 6.1, 7.52], [8.68, 6.1, 7.52], [8.69, 8.72, 8.74], [11.59, 8.74, 8.76], [7.26, 3.92, 8.79], [10.14, 3.93, 8.78], [11.59, 1.68, 9.9], [8.73, 1.74, 9.99], [13.04, 6.59, 9.96], [10.12, 6.59, 9.96], [10.14, 9.17, 11.22], [13.04, 9.12, 11.28], [11.5, 4.59, 11.18], [8.72, 4.4, 11.3], [10.35, 2.23, 12.34], [7.42, 2.19, 12.46], [8.7, 7.01, 12.48], [11.56, 7.01, 12.49], [5.85, -0.01, 13.86], [10.06, 4.92, 13.89], [7.18, 4.77, 13.84], [8.67, 0.02, 13.82], [11.52, 7.0, 15.23], [8.65, 7.02, 15.2], [7.11, 2.18, 15.2], [10.03, 2.21, 15.29], [8.6, 4.4, 16.4], [11.51, 4.4, 16.45], [12.98, 9.13, 16.42], [10.09, 9.16, 16.49], [10.08, 6.54, 17.68], [12.97, 6.55, 17.69], [8.62, 1.75, 17.69], [11.5, 1.74, 17.71], [10.07, 3.93, 18.9], [7.18, 3.92, 18.89], [8.64, 8.71, 18.92], [11.53, 8.72, 18.92], [11.53, 6.1, 20.16], [8.64, 6.1, 20.15], [7.19, 1.31, 20.14], [10.08, 1.32, 20.16], [10.09, 8.27, 21.38], [12.98, 8.28, 21.38], [8.64, 3.49, 21.38], [11.53, 3.49, 21.38], [11.54, 0.88, 22.62], [8.65, 0.88, 22.62], [12.98, 5.67, 22.64], [10.09, 5.66, 22.65], [8.65, 7.84, 23.83], [11.55, 7.85, 23.83], [7.21, 3.05, 23.85], [10.1, 3.05, 23.87], [10.1, 0.41, 25.07], [7.22, 0.47, 25.12], [8.65, 5.19, 25.13], [11.56, 5.19, 25.13], [1.06, 3.59, 12.19]]}, "run_times": ["search for forms and paths on the learned potential PET-MAD (177 atoms): 9,700 s on 16 vCPUs (AMD EPYC).", "r²SCAN relaxations of forms, paths and saddles in the DFT code, 70 runs (109 to 177 atoms): 73 to 11,901 s each on 8 vCPUs (AMD EPYC, AMD EPYC 9755, Intel Xeon).", "search for forms and paths on the learned potential PET-MAD, 17 runs (109 to 177 atoms): 3 to 2,258 s each on 8 vCPUs (AMD EPYC, Intel Xeon).", "r²SCAN single point, with a search for lower electronic states, in the DFT code, 20 runs (177 atoms): 1,268 to 3,431 s each on 16 vCPUs (AMD EPYC 9755, Intel Xeon 6975P-C, Intel Xeon Platinum 8488C).", "PBEsol stresses of the perfect crystal, for its lattice, in the DFT code (4 atoms): 5 s on 16 vCPUs (AMD EPYC).", "PBEsol single point, with a search for lower electronic states, in the DFT code, 6 runs (176 to 177 atoms): 26 to 39 s each on one H100.", "RPBE stresses of the perfect crystal, for its lattice, in the DFT code (4 atoms): 5 s on 16 vCPUs (AMD EPYC).", "RPBE single point, with a search for lower electronic states, in the DFT code, 6 runs (176 to 177 atoms): 27 to 41 s each on one H100.", "r²SCAN single point, with a search for lower electronic states, in the DFT code (176 atoms): 52 s on one H100.", "r²SCAN single point, with a search for lower electronic states, in the DFT code, 5 runs (108 to 109 atoms): 304 to 815 s each on 8 vCPUs (AMD EPYC, Intel Xeon).", "PBEsol single point, with a search for lower electronic states, in the DFT code, 3 runs (108 to 109 atoms): 174 to 299 s each on 8 vCPUs (AMD EPYC, Intel Xeon).", "RPBE single point, with a search for lower electronic states, in the DFT code, 3 runs (108 to 109 atoms): 138 to 322 s each on 8 vCPUs (AMD EPYC, AMD EPYC 9755, Intel Xeon)."]}